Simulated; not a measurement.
{"film": "amorphous Ga–Zn oxide (Ga:Zn = 1:5)", "defect": "one added F", "series": "Added F atoms in amorphous Ga–Zn oxide (Ga:Zn = 1:5), from site to site", "method": "Plane-wave PAW DFT in our DFT code, at the one k-point (¼, ¼, ¼) and at the film's own fixed lattice. r²SCAN found the structures, with the middle of a smooth cutoff at 330 eV in the searches and then at 540 eV. HSE06, DD-PBE0 and HISS are single points at those structures, at 510 eV. DD-PBE0 has 1/ε∞ = 0.288 of exact exchange, by the film's calculated ε∞, and HISS is a double range-separated hybrid. An even number of electrons was relaxed without spin, and then tested for a lower magnetic state in r²SCAN, but not in the hybrids. \"HSE06, relaxed\" is no single point, but has each structure converged again in HSE06. At each charge DFT relaxed starting structures about the site. Where a first round of those gave a form of the wanted sort, with an even number of electrons, a learned potential proposed more. The lowest form of that sort was taken, which needn't be the lowest in the cell. Where hops were searched, it then settled, step by step, into any lower minimum that it reaches with its charge kept, either over less than 0.2 eV or, if that minimum is no hop away, by a way no higher than its lowest hop. The film wasn't annealed about it. Only the ion F⁻ was searched, between the film's atoms or in the place of an O that it pushes out. The first starts lay within about 3.5 Å of the chosen O, and were followed wherever they relaxed to. A hop moves the defect by over 1.5 Å, or changes which anions are bonded to each other. It keeps its charge all the way, and in r²SCAN has a barrier back of at least 0.15 eV. Ways on which the charge leaves for a band weren't aimed at, and don't count. A move of under 2.5 Å counts only if the ion both loses a metal and gains one. Changing places with an O was hardly searched. A hop may only cross the void that it's in, and leaving that can take several times as much, so the lowest doesn't show how mobile it is. A hop's barrier is r²SCAN's highest saddle over the start, with no zero-point energy or correction for images. Where it has several, those within 0.1 eV of that one were tested too, and some lower ones, as where its prefactor is large. Its rate adds the waiting time over any of them that lengthens the wait by a quarter or more in some method. An untested one may still be the slowest. A rate is along that one way, and counts no time in any minimum but the start. A hop's end may fall further. A single hop may be undone, so these aren't the activation energies of diffusion. Climbing-image nudged elastic bands (NEBs) ran towards the likeliest neighbouring minima. A saddle was sought at each hump, and any that converged was relaxed down both sides, until saddles, or NEBs with no hump, joined the two ends, or a few rounds had run. The lowest hops found are given, with each sort of end in turn. Rates are from harmonic transition-state theory with quantum modes and no thermal expansion, times Skodje and Truhlar's tunnelling factor for a parabolic barrier. A prefactor is one saddle's rate divided by exp(−barrier/kT), so it includes the zero-point energy, which the barrier leaves out. Every method's rate has r²SCAN's prefactor, in which any other mode within 15 cm⁻¹ of zero counts as 15. The modes are the whole cell's, at the lower cutoff. Structures and charges are r²SCAN's. A way that was still unjoined after a few rounds of NEBs was dropped, unless those put it under every joined hop, in which case more were run. In, Ga and Zn count as bonded to O, F or N within 2.65, 2.35 and 2.5 Å, and to Cl within 0.35 more. Two anions are bonded within 2.1 Å, or 2.3 with Cl. A metal's count of O leaves out an added O₂. Its bond to O is broken or made if it passes that length by 0.15 Å on both sides.", "film's_making": "The film is modelled by 7 cubic, periodic and stoichiometric cells of 150 atoms, with no surface and no hydrogen of their own. A learned potential cooled each from a melt, at 30 K/ps from 1,900 to 700 K, at no pressure. Most compositions were cooled more slowly, but those like this one then tend to crystallise. 1 more of this film's cells was dropped for beginning to crystallise. r²SCAN relaxed the cells to zero pressure, though a cube keeps a shear stress of about 1 GPa, and aged them: it put a vacancy (neutral, and +2) or a proton at each O, or a hydride beside each metal atom, relaxed, undid that and relaxed again, and kept any form that was over 0.04 eV lower with no O–O or metal–metal bond. A wider search can still find lower ones. A sputtered or ALD film isn't made so, and its structure may differ.", "known_errors": "At 14 sites of seven such defects in two compositions, r²SCAN's search was repeated with about twice the starts and paths. Two, of F and Cl in an O's place, found lower starts and hadn't ended. Of the others' 14 lowest barriers, eight stayed within 0.05 eV, and six fell, by 3 to 23%, so a lower hop is often missed. Converged again in cells four times as large, in r²SCAN at the lower cutoff, 13 barriers moved by 0.06 eV (root mean square; 4% of their mean), and one of them by about 20%. Another, which moves 26 atoms, didn't converge there. At the same structures, 94 r²SCAN barriers, none of them O₂'s, differed in VASP by 0.05 eV (root mean square; 4% of their mean), and the oxide ion's by 9%. Against the RPA at the same structures, 131 barriers of F, Cl, N₂ and the oxide ion differed by 8% in r²SCAN, 4% in HSE06, 5% in DD-PBE0 and 14% in HISS (root mean squares, over their mean of 1.3 eV). These defects' prefactors weren't tested, and nor was the harmonic approximation.", "lab_check": "We know of no measured barrier or rate that is surely this defect's, so these values are unchecked.", "cell": {"atoms": "Ga12 Zn60 O78", "side_Å": 12.46, "film's_density_g/cm³": 5.27}, "site": "cell 4, site 130, an O that was chosen at random, apart from its cell's others", "charges": [{"charge": "−1", "start": {"it_is": "a fluoride ion", "its_anions": [{"atom": "F", "its_metals_(and_how_many_O_each_has)": "Zn at 1.98 Å (3 O), Zn at 2.10 Å (4 O)", "Bader_charge_e": -0.8}]}, "search": "21 relaxations at neighbouring places, 23 NEBs and 24 saddles, some of which may be the same", "hops": [{"hop": "F changes places with an O", "its_move_Å": 3.15, "its_metals": {"kept": "none", "lost": "Zn2", "gained": "GaZn2"}, "saddles_on_the_way": 3, "film's_change": {"furthest_move": "F by 3.15 Å", "move_over_0.5_Å": "1 F and 1 O", "bonds_broken": "1 Ga–O and 1 Zn–O", "bonds_made": "1 Zn–O"}, "saddle": {"its_unstable_mode_moves_most": "O", "its_anions": [{"atom": "F", "its_metals_(and_how_many_O_each_has)": "Zn at 2.01 Å (3 O), Ga at 2.20 Å (4 O), Zn at 2.38 Å (4 O), Zn at 2.40 Å (4 O)", "Bader_charge_e": -0.81}], "moving_O's_metals": "Ga at 1.90 Å (4 O), Zn at 1.93 Å (4 O), Zn at 1.99 Å (4 O)", "atoms_within_3.5_Å_of_the_moving_O_xyz": "O 0.00 0.00 0.00; Ga 0.66 1.43 1.06; Zn -1.17 -1.26 0.86; Zn 0.86 0.83 -1.59; F -1.28 0.88 1.94; O 1.42 2.21 -0.44; Zn -0.87 -1.55 -2.10; Zn -2.55 0.98 0.39; O -0.10 -0.08 -2.99; O -1.65 -2.44 -0.59; O 1.45 0.92 2.64; O -3.25 -0.67 1.03", "imaginary_wavenumber_cm⁻¹": 78}, "end": {"it_is": "a fluoride ion", "its_anions": [{"atom": "F", "its_metals_(and_how_many_O_each_has)": "Ga at 1.95 Å (3 O), Zn at 2.02 Å (3 O), Zn at 2.30 Å (4 O)", "Bader_charge_e": -0.81}]}, "end_over_the_start_eV": {"r²SCAN": 0.75, "HSE06": 0.81, "DD-PBE0": 0.84, "HISS": 0.88, "HSE06, relaxed": 0.81}, "barrier_eV": {"r²SCAN": 1.63, "HSE06": 1.7, "DD-PBE0": 1.68, "HISS": 1.63, "HSE06, relaxed": 1.7}, "barrier's_range_across_methods": {"eV": 0.08, "percent_of_their_mean": 5}, "zero-point_change_eV": 0.04, "rates": {"100 °C": {"prefactor_THz": 17.0, "log10_of_the_rate_per_second": {"r²SCAN": -8.8, "HSE06": -9.8, "DD-PBE0": -9.4, "HISS": -8.7, "HSE06, relaxed": -9.8}, "range_in_decades": 1.1}, "250 °C": {"prefactor_THz": 22.0, "log10_of_the_rate_per_second": {"r²SCAN": -2.4, "HSE06": -3.1, "DD-PBE0": -2.8, "HISS": -2.3, "HSE06, relaxed": -3.1}, "range_in_decades": 0.8}, "400 °C": {"prefactor_THz": 25.0, "log10_of_the_rate_per_second": {"r²SCAN": 1.2, "HSE06": 0.6, "DD-PBE0": 0.8, "HISS": 1.2, "HSE06, relaxed": 0.7}, "range_in_decades": 0.6}}}], "barriers_of_the_other_hops_that_were_found,_in_r²SCAN_at_the_lower_cutoff_eV": [1.65, 1.67, 1.67, 1.89, 2.19, 2.53]}], "note_on_the_runs": "A run of rough relaxations has up to four, with the time of all and the steps of the longest.", "run_times": ["rough r²SCAN relaxations of a search, in our DFT code, 6 runs (151 atoms): 80 to 761 s each on 4 vCPUs (AMD EPYC, AMD EPYC 9755, Intel Xeon).", "rough r²SCAN bands, with their saddles and descents, in our DFT code, 23 runs (151 atoms): 250 to 3,669 s each on 4 vCPUs (AMD EPYC, AMD EPYC 9755, Intel Xeon).", "r²SCAN relaxation and single point, in our DFT code, 2 runs (151 atoms): 162 to 215 s each on 8 vCPUs (AMD EPYC 9755).", "single points in HSE06, DD-PBE0, HISS, with the search for lower states, in our DFT code, 3 runs (151 atoms): 35 to 53 s each on one H100.", "HSE06 relaxation and single point, in our DFT code, 2 runs (151 atoms): 22 to 23 s each on one H100.", "the whole cell's rough r²SCAN force constants, by finite differences, in our DFT code, 4 runs (151 atoms): 149 to 154 s each on one H100.", "r²SCAN saddle search and single point, in our DFT code (151 atoms): 250 s on 8 vCPUs (AMD EPYC 9755).", "HSE06 saddle search and single point, in our DFT code (151 atoms): 23 s on one H100.", "single points in r²SCAN, HSE06, DD-PBE0, HISS, with the search for lower states, in our DFT code, 2 runs (151 atoms): 37 to 45 s each on one H100."]}